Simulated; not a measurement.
{"formula": "In3O2F5", "space_group": "Pnma", "property": "effective masses", "method": {"name": "r²SCAN without spin–orbit coupling or phonons, as the bare bands' conductivity masses, averaged over each edge's carriers at 300 K", "program": "The DFT code and BoltzTraP2 26.3.1", "known_error": "In our tests against HSE06 with spin–orbit coupling, r²SCAN's mean masses were 8% off for the electrons of 12 semiconductors and 13% off for the holes of nine, which were mostly too light."}, "notes": ["A carrier's mass is the harmonic mean over directions.", "The distance to the next band is the least at one k-point, among the states within 0.1 eV of the edge.", "Values are capped at 50 mₑ. A heavier mass is only rough, and the interpolation's noise can make it far too light.", "Coordinates of k are in the reciprocal axes of the conventional cell.", "The remaining notes are on the crystal's structure and ground state.", "The gap of an oxide of Zn, Cd, In or tetravalent Sn in r²SCAN is often half the real one."], "values": {"electron_mass_mₑ": 0.3, "electron_masses_by_direction_mₑ": {"along a": 0.29, "along b": 0.29, "along c": 0.32}, "electron_density_of_states_mass_mₑ": 0.29, "effective_density_of_conduction_states_at_300_K_per_cm3": 4e+18, "conduction_bottom_at": "Γ", "distance_to_the_next_conduction_band_eV": 0.82, "hole_mass_mₑ": 2.2, "hole_masses_by_direction_mₑ": {"along a": 0.74, "along c": "over 50", "along b": "over 50"}, "hole_density_of_states_mass_mₑ": 8.5, "effective_density_of_valence_states_at_300_K_per_cm3": 6.2e+20, "valence_top_at": "zone-boundary point k = (0, 0, 0.5)", "distance_to_the_next_valence_band_eV": 0.0}, "structure": {"cell": {"a": 5.444, "b": 16.802, "c": 5.109}, "sites": [["In", "4c", 0.2317, 0.25, 0.0481], ["In", "8d", 0.1665, 0.0961, 0.4598], ["O", "8d", 0.0443, 0.6682, 0.7979], ["F", "4c", 0.0937, 0.25, 0.6574], ["F", "8d", 0.1238, 0.5132, 0.7107], ["F", "8d", 0.1657, 0.6214, 0.3194]], "relaxed_in": "r²SCAN", "starting_structure": "a guess, made by putting other elements into another crystal's structure, and relaxing or resizing it with learned potentials"}, "ground_state": {"method": "r²SCAN", "program": "dft", "energy_above_hull_meV_per_atom": 9, "magnetic_order": "none"}, "notes_on_the_results": {"notes": ["Holes, whose edge lies at the zone-boundary point k = (0, 0, 0.5): 0.74 mₑ along a, 130 along c and 1600 along b, with a harmonic mean of 2.20. Their density-of-states mass, with all bands and valleys, is 8.51 mₑ. Two bands meet at the edge, to within 5 meV."]}, "run_times": {"this_property": ["r²SCAN single point with band energies, 6 runs (40 atoms, 18 k-points): from 17 s (bands at 74 k-points) to 3.1 min (bands at 320 k-points) on 16 vCPUs, summing to 7.2 min.", "r²SCAN single point with band energies (40 atoms, 18 k-points, bands at 1 k-point): 37 s on 4 vCPUs (Intel Xeon).", "BoltzTraP2, band interpolation and Boltzmann transport (40 atoms, 8 bands, 412 irreducible k-points): 8 s on 4 vCPUs (AMD EPYC).", "Together these used 2.0 vCPU-hours."]}}